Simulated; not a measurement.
{"material": "amorphous Ge₂₅Si₇Te₆₈", "family": "chalcogenide glasses", "design": {"Ge": 25, "As": 0, "Sb": 0, "Si": 7, "Ga": 0, "chalcogens": {"Te": 100}}, "nominal_atomic_percent": {"Ge": 25, "Si": 7, "Te": 68.0}, "method": "One small cell of this glass, which a learned potential quenched from the melt. r²SCAN-D3 in the DFT code relaxed the atoms without spin, in a cell whose volume the potential had set, and HSE06 was run on the result. A gap lies between a cell's highest filled and lowest empty levels at Γ. The gap without tail states leaves about four orbitals per hundred atoms out of each band. The formation energy is from the elements' crystals, with no correction. The quench is many orders of magnitude faster than any real melt's, and the glass has no hydrogen or pores, so a deposited film may be denser or lighter. This composition may crystallise or unmix when it is really melted. In tests r²SCAN-D3 lowered the potential's resting cells by 20 to 75 meV/atom, so the potential's structures are approximate.", "check_against_measurements": "None of these values has been checked against measurements.", "atoms_in_the_cell": {"Ge": 20, "Si": 6, "Te": 55}, "shows_crystalline_order": false, "formation_energy_ev_per_atom": 0.057, "r2scan_gap_ev": 0.345, "r2scan_gap_without_tail_states_ev": 0.916, "hse06_gap_ev": 0.59, "hse06_gap_without_tail_states_ev": 1.255, "relaxation": {"converged": true, "steps": 18, "energy_change_ev": -1.808, "largest_force_left_ev_per_angstrom": 0.047}, "structure_from_the_learned_potential": {"cubic_cell_side_angstrom": 14.145, "positions_angstrom": {"Ge": [[14.122, 11.644, 12.035], [11.821, 3.966, 3.572], [1.795, 13.053, 11.129], [8.081, 12.576, 1.989], [7.701, 1.682, 3.896], [2.35, 0.813, 12.709], [0.281, 11.381, 0.379], [9.402, 11.506, 9.168], [0.034, 3.154, 8.969], [2.951, 8.269, 0.5], [3.109, 9.154, 10.603], [9.943, 5.019, 11.638], [7.74, 5.288, 1.17], [11.567, 11.025, 3.226], [9.812, 8.3, 5.321], [0.353, 6.468, 7.115], [6.226, 2.624, 11.961], [9.536, 1.77, 2.222], [13.315, 8.895, 4.915], [5.659, 1.788, 1.101]], "Si": [[5.492, 7.693, 3.444], [12.525, 13.892, 9.364], [1.526, 0.799, 1.996], [0.825, 3.334, 4.727], [7.338, 5.088, 5.569], [8.72, 8.312, 9.971]], "Te": [[7.746, 13.478, 9.607], [0.137, 4.398, 2.566], [2.382, 12.632, 1.488], [4.663, 10.069, 3.566], [2.681, 7.2, 12.291], [13.207, 4.061, 6.411], [4.934, 8.038, 9.15], [7.673, 10.652, 0.265], [8.133, 9.592, 7.861], [6.726, 13.145, 7.057], [0.869, 13.853, 8.795], [8.984, 1.844, 6.202], [10.064, 6.265, 9.334], [3.283, 2.585, 2.079], [6.023, 13.814, 3.156], [7.809, 7.67, 2.523], [9.782, 5.585, 5.496], [3.846, 9.902, 6.513], [5.263, 0.312, 12.953], [11.976, 12.194, 0.974], [5.606, 4.433, 13.726], [8.769, 2.657, 11.379], [11.962, 8.447, 7.077], [9.001, 6.835, 13.292], [3.824, 6.346, 2.117], [9.955, 10.073, 11.305], [12.052, 13.245, 11.747], [6.725, 7.496, 11.293], [11.513, 8.348, 3.004], [9.101, 0.151, 0.277], [9.342, 11.902, 4.24], [3.949, 11.541, 11.242], [1.262, 7.435, 4.769], [0.748, 0.782, 4.467], [2.377, 3.118, 11.453], [5.762, 7.041, 5.886], [6.384, 3.933, 3.508], [10.239, 4.099, 1.228], [4.166, 14.046, 7.558], [11.647, 2.084, 9.204], [3.145, 3.831, 5.56], [0.1, 1.338, 0.029], [0.505, 8.916, 1.2], [11.62, 1.273, 3.66], [11.377, 12.398, 7.679], [7.051, 3.391, 7.445], [13.46, 9.494, 10.678], [12.415, 4.646, 12.448], [2.591, 5.112, 7.919], [1.291, 9.517, 8.738], [4.862, 10.222, 0.619], [2.842, 12.396, 5.791], [4.681, 3.071, 9.902], [13.729, 11.44, 4.659], [13.706, 5.541, 10.2]]}}, "structure_relaxed_by_dft": {"cubic_cell_side_angstrom": 14.145, "positions_angstrom": {"Ge": [[14.101, 11.784, 12.032], [11.658, 3.66, 3.551], [1.819, 12.984, 10.958], [7.758, 12.394, 1.628], [7.92, 1.514, 3.634], [2.496, 0.815, 12.424], [0.178, 11.413, 0.382], [9.401, 11.331, 9.579], [14.145, 3.119, 8.644], [3.043, 8.56, 0.646], [3.16, 9.087, 10.57], [10.007, 4.959, 11.663], [7.898, 5.294, 1.08], [11.405, 11.058, 3.114], [9.694, 8.496, 5.486], [0.497, 6.527, 7.299], [6.266, 2.768, 12.038], [9.64, 1.368, 1.845], [13.214, 9.052, 5.202], [5.693, 1.831, 1.111]], "Si": [[5.528, 7.736, 3.586], [12.4, 13.897, 9.294], [1.675, 0.788, 2.021], [0.819, 3.607, 4.455], [7.607, 5.018, 5.417], [8.635, 8.196, 10.263]], "Te": [[7.599, 13.007, 10.465], [13.962, 4.634, 2.41], [1.905, 12.422, 2.137], [4.929, 10.162, 4.006], [2.835, 7.355, 12.502], [13.317, 4.264, 6.241], [4.914, 7.701, 9.321], [7.078, 10.608, 13.94], [8.074, 9.532, 8.186], [7.003, 13.801, 7.871], [0.734, 13.672, 8.676], [9.317, 1.727, 5.853], [9.796, 6.156, 9.363], [3.291, 2.695, 1.806], [5.967, 13.831, 3.066], [7.69, 7.691, 2.326], [9.947, 5.802, 5.441], [4.554, 10.245, 6.902], [5.127, 0.347, 13.004], [11.772, 11.854, 0.702], [5.66, 4.55, 13.853], [8.805, 2.562, 11.478], [11.834, 8.361, 7.241], [9.254, 6.798, 13.37], [3.669, 6.559, 2.283], [9.96, 9.873, 11.675], [12.036, 13.42, 11.743], [6.593, 7.481, 11.568], [11.497, 8.435, 3.219], [8.714, 14.081, 14.043], [9.066, 11.917, 3.86], [4.018, 11.558, 10.839], [1.321, 7.867, 5.13], [0.719, 1.048, 4.362], [2.49, 3.239, 11.475], [5.913, 6.825, 5.914], [6.657, 3.805, 3.35], [10.18, 3.771, 1.031], [4.325, 0.21, 7.794], [11.543, 2.019, 8.774], [3.239, 4.08, 5.034], [0.336, 1.058, 14.034], [0.556, 9.025, 1.357], [11.935, 0.897, 2.952], [11.156, 12.183, 7.884], [7.371, 3.192, 7.144], [13.478, 9.481, 10.958], [12.491, 4.283, 12.206], [2.703, 4.94, 7.614], [1.172, 9.36, 8.924], [4.423, 10.861, 0.663], [3.214, 12.469, 6.047], [4.781, 3.24, 9.949], [13.255, 11.666, 4.814], [13.62, 5.502, 9.991]]}}, "run_times": ["a learned potential's quench at 0.5 K/ps in LAMMPS, 4 melts to a run, 4 runs (400 atoms): 4,126 to 4,350 s each on 4 vCPUs (Intel Xeon).", "a learned potential's quench of 6 small cells in LAMMPS (81 atoms): 146 s on 4 vCPUs (Intel Xeon).", "r²SCAN-D3 relaxation, 6 runs (79 to 81 atoms): 162 to 634 s each on 16 vCPUs (AMD EPYC, Intel Xeon).", "r²SCAN-D3 single point, 6 runs (79 to 81 atoms): 9 to 27 s each on 16 vCPUs (AMD EPYC, Intel Xeon).", "HSE06 single point, 6 runs (79 to 81 atoms): 27 to 53 s each on 16 vCPUs (AMD EPYC, Intel Xeon)."]}